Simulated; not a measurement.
{"series": "Adsorption of water and the alcohols, ROH, on 4H-SiC(0001), with one OH on each top Si atom", "what_changes": "the group R", "about": "These values are gathered from the members' own records, and the series may have further members that aren't given here. A pair of members is compared in the methods that have both. The methods disagree on it if two put it in opposite orders, each by more than any stated margin, and it's otherwise too close to tell if one is within that margin. Signs are counted likewise. A percentage is null where the mean size is within the margin. Agreement between methods doesn't show that they're right.", "quantities": [{"quantity": "adsorption energy, in eV", "methods_and_checks": ["Plane-wave PAW DFT, with one adsorbate in a periodic slab's cell. A learned potential proposed the poses, r²SCAN+rVV10 relaxed the best, and the other functionals took its lowest structure, which they relaxed again on metals and left as it was elsewhere, so another form may be lower in them. Each value is for the lowest structure found in which the adsorbate stays whole, counted from the clean slab and the free adsorbate, and is negative for binding. A member that reacted in every start, or in effect in its lowest structure, is missing. Reactions weren't searched for and no barrier was calculated, so a member with no remark on a lower product may be only metastable too. Members can also differ in their cell, as each one's coverage shows, and unlike surfaces in their slab's thickness and in how fully they're ended."], "members": [{"member": "H2O", "note": "1.0 per nm²; hydrogen-bonded; its class is unchecked against measurements", "r²SCAN+rVV10": -0.48, "rev-vdW-DF2": -0.43, "RPBE-D3": -0.33, "HSE06-D3": -0.44, "ωB97M-V": -0.4}, {"member": "MeOH", "note": "1.0 per nm²; hydrogen-bonded; its class is unchecked against measurements", "r²SCAN+rVV10": -0.52, "rev-vdW-DF2": -0.48, "RPBE-D3": -0.38, "HSE06-D3": -0.48, "ωB97M-V": -0.47}, {"member": "EtOH", "note": "1.0 per nm²; hydrogen-bonded; its class is unchecked against measurements", "r²SCAN+rVV10": -0.57, "rev-vdW-DF2": -0.53, "RPBE-D3": -0.43, "HSE06-D3": -0.54, "ωB97M-V": -0.51}, {"member": "iPrOH", "note": "1.0 per nm²; hydrogen-bonded; its class is unchecked against measurements", "r²SCAN+rVV10": -0.6, "rev-vdW-DF2": -0.56, "RPBE-D3": -0.47, "HSE06-D3": -0.57, "ωB97M-V": -0.58}, {"member": "BuOH", "note": "1.0 per nm²; hydrogen-bonded; its class is unchecked against measurements", "r²SCAN+rVV10": -0.68, "rev-vdW-DF2": -0.62, "RPBE-D3": -0.53, "HSE06-D3": -0.65, "ωB97M-V": -0.66}], "agreement": {"margin": 0.05, "all methods": {"on_each_member's_sign": {"agree": 5, "disagree": 0}, "on_each_pair's_order": {"agree": 7, "disagree": 0, "too_close_to_tell": 3}}, "rev-vdW-DF2 against r²SCAN+rVV10": {"on_each_member's_sign": {"agree": 5, "disagree": 0}, "on_each_pair's_order": {"agree": 7, "disagree": 0, "too_close_to_tell": 3}, "mean_difference": 0.046, "mean_absolute_difference_as_percent_of_the_mean_size": 8.1, "mean_absolute_difference_in_changes_between_members_as_percent_of_their_mean_size": 10.4}, "RPBE-D3 against r²SCAN+rVV10": {"on_each_member's_sign": {"agree": 5, "disagree": 0}, "on_each_pair's_order": {"agree": 7, "disagree": 0, "too_close_to_tell": 3}, "mean_difference": 0.142, "mean_absolute_difference_as_percent_of_the_mean_size": 24.9, "mean_absolute_difference_in_changes_between_members_as_percent_of_their_mean_size": 10.4}, "HSE06-D3 against r²SCAN+rVV10": {"on_each_member's_sign": {"agree": 5, "disagree": 0}, "on_each_pair's_order": {"agree": 7, "disagree": 0, "too_close_to_tell": 3}, "mean_difference": 0.034, "mean_absolute_difference_as_percent_of_the_mean_size": 6.0, "mean_absolute_difference_in_changes_between_members_as_percent_of_their_mean_size": 6.3}, "ωB97M-V against r²SCAN+rVV10": {"on_each_member's_sign": {"agree": 5, "disagree": 0}, "on_each_pair's_order": {"agree": 7, "disagree": 0, "too_close_to_tell": 3}, "mean_difference": 0.046, "mean_absolute_difference_as_percent_of_the_mean_size": 8.1, "mean_absolute_difference_in_changes_between_members_as_percent_of_their_mean_size": 33.3}}}]}